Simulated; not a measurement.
{"subject": "Segregation of H to the Σ11 (113)[1-10] symmetric tilt boundary of Au (fcc)", "series": ["Guests at the Σ11 (113)[1-10] symmetric tilt boundary of Au (fcc), in which the guest changes", "H at the grain boundaries of Au (fcc), in which the boundary changes", "H at the Σ11 (113)[1-10] symmetric tilt boundary of fcc metals, in which the host changes"], "method": "Plane-wave PAW r²SCAN, at a cutoff of 510 eV, with no spin–orbit coupling, zero-point energy or entropy. The periodic cell has 110 sites and one guest for every 0.71 nm² of the boundary, 8.7 Å from its images. Its size is fixed, and its second boundary, whose atoms are held, is 13.8 Å away. The learned potential PET-MAD proposed forms at the boundary from 47 starts. r²SCAN relaxed 7 of those forms, mostly the likeliest to be lowest. The perfect crystal, in a cell of 108 sites, was searched likewise. The starts had the guest both on sites and in holes, and an atom that it replaces goes to the perfect crystal. A guest beside a vacancy wasn't tried, and a large one may lie lower there. Relaxations ran to 0.015 eV/Å, looser than the program's default, on 6 k-points with a Gaussian smearing of 0.25 eV. Each energy is a single point on 29 k-points, at a smearing of 0.15 eV, with a search for lower electronic states, extrapolated to no smearing. In those the program solves a few k-points and interpolates to the rest, which isn't its default, and the search's trials take a coarser mesh. The other cells' meshes are about as dense. The other methods are such single points on r²SCAN's lowest structures, scaled to their own volume of Au: PBEsol (480 eV, lengths × 0.9893) and RPBE (480 eV, lengths × 1.0183). Neighbours are an element's atoms up to 1.25 times as far as its nearest. A segregation energy is a form's energy less that of the guest's lowest form in the perfect crystal, so a negative one means that the boundary binds it. Whether the guest would dissolve or precipitate isn't tested.", "known_errors": "In our tests on 14 cases in metals, twice the area moved the lowest segregation energy by 0.04 eV on average (6% of the mean size, and at most 0.20 eV), and the change in the work of separation by 0.05 eV on average (5% of the mean size, and at most 0.39 eV). Harder searches on other potentials found a form over 0.05 eV lower, in the bulk or at the boundary, in none of 40 random cases, and on the faces in 1 of 40.", "lab_check": "This sort missed its lab check, of segregation energies in metals. Differences between guests' enthalpies in one metal were off by 0.43 eV, or 139% of their measured size. The median of three of our higher-energy boundaries stood for a polycrystal. Ours is the lowest site's energy at 0 K, while a measurement is made hot, and averages over many sites.", "clean_boundary": {"method": "r²SCAN", "crystal": "fcc", "sigma": 11, "disorientation_deg": 50.48, "energy_J_m2": 0.129, "excess_volume_A": 0.14, "work_of_separation_J_m2": 2.0, "roomiest_hole_radius_A": 2.22, "roomiest_hole_radius_in_the_bulk_A": 2.06, "repeat_in_coincidence_cells": 1, "found_by": "A search of 3,383 trials on interatomic potentials, ranked by the learned PET-MAD, varied the grains' slide, the boundary's number of atoms and its repeat, at the crystal's composition. r²SCAN relaxed the lowest candidates, and this is the lowest of those that ended soundly, or the simplest that ties with it."}, "in_the_perfect_crystal": [{"form": "interstitial", "r²SCAN": {"nearest_site_of_the_clean_cell_A": 1.78, "guest_to_neighbours_A": {"Au": [1.89, 1.89, 1.9, 1.9]}, "guest_Voronoi_volume_A3": 10.7, "largest_move_of_the_host_A": 0.11, "guest_Bader_charge_e": -0.04}}, {"form": "off its site, with one Au site left empty 1.7 Å away", "r²SCAN": {"site_without_the_guest": {"neighbours": "12 Au at a mean 2.92 Å", "Voronoi_volume_A3": 17.5}, "guest_off_that_site_A": 1.7, "guest_to_neighbours_A": {"Au": [1.84, 1.84, 1.85]}, "guest_Voronoi_volume_A3": 14.8, "largest_move_of_the_host_A": 0.07, "guest_Bader_charge_e": -0.03, "above_the_lowest_eV": 0.11}}], "at_the_boundary": [{"form": "interstitial, on the plane", "such_places_per_nm2": 7.09, "r²SCAN": {"nearest_site_of_the_clean_cell_A": 1.66, "guest_to_neighbours_A": {"Au": [1.8, 1.8, 1.82]}, "guest_Voronoi_volume_A3": 12.5, "largest_move_of_the_host_A": 0.14, "guest_Bader_charge_e": -0.03, "segregation_energy_eV": -0.24}}, {"form": "interstitial, 0.7 Å from the plane", "such_places_per_nm2": 14.18, "r²SCAN": {"nearest_site_of_the_clean_cell_A": 1.72, "guest_to_neighbours_A": {"Au": [1.82, 1.82, 1.91]}, "guest_Voronoi_volume_A3": 11.3, "largest_move_of_the_host_A": 0.16, "guest_Bader_charge_e": -0.02, "segregation_energy_eV": -0.14}}, {"form": "interstitial, on the plane", "such_places_per_nm2": 14.18, "r²SCAN": {"nearest_site_of_the_clean_cell_A": 1.73, "guest_to_neighbours_A": {"Au": [1.86, 1.86, 1.91]}, "guest_Voronoi_volume_A3": 10.9, "largest_move_of_the_host_A": 0.19, "guest_Bader_charge_e": -0.02, "segregation_energy_eV": -0.1}}, {"form": "interstitial, 0.7 Å from the plane", "such_places_per_nm2": 14.18, "r²SCAN": {"nearest_site_of_the_clean_cell_A": 1.7, "guest_to_neighbours_A": {"Au": [1.81, 1.81, 1.87]}, "guest_Voronoi_volume_A3": 11.1, "largest_move_of_the_host_A": 0.12, "guest_Bader_charge_e": -0.02, "segregation_energy_eV": -0.09}}, {"form": "interstitial, 1.5 Å from the plane", "such_places_per_nm2": 14.18, "r²SCAN": {"nearest_site_of_the_clean_cell_A": 1.68, "guest_to_neighbours_A": {"Au": [1.86, 1.89, 1.94, 1.94]}, "guest_Voronoi_volume_A3": 11.1, "largest_move_of_the_host_A": 0.18, "guest_Bader_charge_e": -0.04, "segregation_energy_eV": -0.08}}, {"form": "interstitial, 0.9 Å from the plane", "such_places_per_nm2": 14.18, "r²SCAN": {"nearest_site_of_the_clean_cell_A": 1.74, "guest_to_neighbours_A": {"Au": [1.88, 1.89, 1.89, 1.99]}, "guest_Voronoi_volume_A3": 10.8, "largest_move_of_the_host_A": 0.14, "guest_Bader_charge_e": -0.04, "segregation_energy_eV": -0.08}}], "lowest_form": {"segregation_energy_eV": {"r²SCAN": -0.24, "PBEsol": -0.23, "RPBE": -0.21}, "agreement": "The methods agree on the sign. In r²SCAN, PBEsol and RPBE the boundary binds the guest. They span 0.03 eV, or 12% of the largest."}, "cohesion": {"method": "The cell is parted at the weakest cut that was found for the clean boundary (others may be as weak) by 13 Å of vacuum, with a dipole correction, and relaxed. The change in the work of separation is the guest's energy on the faces less that in its lowest form at the boundary (Rice and Wang's measure), so a positive one strengthens it and a negative one embrittles it. This is ideal brittle parting, with no plasticity, and it matters only as far as the guest gathers there. r²SCAN relaxed 6 of the potential's forms on the faces.", "lab_check": "This sort passed its lab check, of the sign of a guest's effect on cohesion in metals. Most of those measurements are loose, and the size of the change is unchecked.", "with_the_guest_in_its_lowest_form_on_or_just_under_either_face": {"form": "added, 1.1 Å beyond the outermost plane of a face", "r²SCAN": {"guest_to_neighbours_A": {"Au": [1.77, 1.77]}, "largest_move_of_the_host_A": 0.16, "guest_Bader_charge_e": -0.07, "change_in_work_function_eV": 0.05, "segregation_energy_eV": -0.94}, "change_in_work_of_separation_eV_per_guest": {"r²SCAN": -0.7, "PBEsol": -0.72, "RPBE": -0.6}, "at_this_coverage": {"r²SCAN": {"J_m2": -0.16, "percent_of_the_clean_work": -8.0}}, "agreement": "The methods agree on the sign. In r²SCAN, PBEsol and RPBE it lowers the work of separation of the boundary. They span 0.12 eV, or 17% of the largest."}, "with_the_guest_left_where_that_cut_finds_it": {"form": "added, 1.6 Å beyond the outermost plane of a face", "r²SCAN": {"guest_to_neighbours_A": {"Au": [1.58]}, "largest_move_of_the_host_A": 0.15, "guest_Bader_charge_e": -0.03, "change_in_work_function_eV": 0.12, "segregation_energy_eV": -0.74}, "change_in_work_of_separation_eV_per_guest": {"r²SCAN": -0.5, "PBEsol": -0.46, "RPBE": -0.42}, "at_this_coverage": {"r²SCAN": {"J_m2": -0.11, "percent_of_the_clean_work": -5.7}}, "agreement": "The methods agree on the sign. In r²SCAN, PBEsol and RPBE it lowers the work of this parting, which isn't the easiest. They span 0.08 eV, or 16% of the largest."}}, "structure": {"about": "The lowest form at the boundary, relaxed in r²SCAN, in Å, from the guest outwards. The boundary is normal to z.", "cell": [[7.291, 4.836, 0.0], [-7.291, 4.836, 0.0], [0.0, 0.0, 27.644]], "atoms": "H 0.00 0.00 0.00; Au 0.00 -1.07 -1.44; Au -0.01 -1.06 1.45; Au 0.00 1.82 0.01; Au 1.45 1.23 -2.52; Au -1.46 1.23 -2.52; Au 1.45 1.23 2.53; Au -1.46 1.23 2.53; Au 2.93 1.64 0.00; Au -2.93 1.64 0.00; Au 2.91 -0.98 1.38; Au 2.92 -0.98 -1.38; Au -2.92 -0.98 -1.38; Au -2.93 -0.98 1.38; Au 1.46 -3.21 0.00; Au -1.47 -3.21 0.00; Au 1.46 -1.42 3.86; Au 1.46 -1.43 -3.86; Au -1.47 -1.43 -3.86; Au -1.47 -1.42 3.86; Au -0.01 -3.64 2.55; Au 0.00 -3.64 -2.55; Au 0.00 0.79 -5.03; Au -0.01 0.79 5.03; Au 0.00 3.41 -3.84; Au -0.01 3.41 3.84; Au 4.36 1.23 -2.52; Au 4.36 1.23 2.53; Au -4.37 1.23 -2.52; Au -4.37 1.23 2.53; Au 2.91 0.80 5.04; Au 2.91 0.80 -5.04; Au -2.92 0.80 -5.04; Au -2.92 0.80 5.04; Au 4.37 -1.41 3.85; Au 4.37 -1.41 -3.85; Au -4.38 -1.41 -3.85; Au -4.38 -1.41 3.85; Au 5.80 -0.96 1.38; Au 5.81 -0.97 -1.38; Au -5.81 -0.97 -1.38; Au -5.82 -0.96 1.38; Au -0.01 -1.84 6.32; Au 0.00 -1.85 -6.32; Au 1.45 3.00 6.32; Au 1.45 2.99 -6.32; Au -1.46 2.99 -6.32; Au -1.46 3.00 6.32; Au 2.91 -1.84 6.32; Au 2.91 -1.84 -6.32; Au -2.92 -1.84 6.32; Au -2.92 -1.84 -6.32; Au 1.45 0.37 7.52; Au -1.46 0.37 7.52; Au 1.45 0.37 -7.52; Au -1.46 0.37 -7.52; Au 5.82 0.79 5.05; Au 5.82 0.79 -5.05; Au -5.83 0.79 -5.05; Au -5.84 0.79 5.05; Au 4.37 0.37 7.53; Au 4.37 0.37 -7.53; Au -4.38 0.37 7.53; Au -4.38 0.37 -7.53; Au -0.01 -4.47 7.52; Au -0.01 -4.47 -7.53; Au -0.01 2.57 8.80; Au -0.01 2.57 -8.81; Au 1.45 -2.27 8.80; Au -1.47 -2.27 8.80; Au 1.45 -2.27 -8.81; Au -1.46 -2.27 -8.81; Au 2.91 2.57 8.80; Au -2.92 2.57 8.80; Au 2.91 2.57 -8.81; Au -2.92 2.57 -8.81; Au -0.01 -0.05 9.99; Au -0.01 -0.05 -9.99; Au 2.91 -0.05 9.99; Au -2.92 -0.05 9.99; Au 2.91 -0.05 -10.00; Au -2.92 -0.05 -10.00; Au 5.83 -0.05 9.99; Au 5.83 -0.05 -10.00; Au -5.84 -0.05 9.99; Au -5.84 -0.05 -10.00; Au 1.45 2.15 11.31; Au -1.47 2.15 11.31; Au 1.45 2.15 -11.32; Au -1.47 2.15 -11.32; Au -0.01 -2.68 11.31; Au -0.01 -2.68 -11.32; Au 2.91 -2.68 11.31; Au -2.93 -2.68 11.31; Au 2.91 -2.68 -11.32; Au -2.92 -2.68 -11.32; Au 1.45 -0.47 12.45; Au -1.47 -0.47 12.45; Au 1.45 -0.47 -12.46; Au -1.47 -0.47 -12.46; Au -0.01 4.36 12.45; Au 4.37 -0.47 12.45; Au -0.01 4.36 -12.46; Au -4.38 -0.47 12.45; Au 4.37 -0.47 -12.46; Au -4.38 -0.47 -12.46; Au -0.01 1.74 13.82; Au 2.91 1.74 13.82; Au -2.92 1.74 13.82; Au 1.45 -3.10 13.82; Au -1.47 -3.10 13.82"}, "run_times": ["relaxations with the learned potential PET-MAD, which propose the guest's sites, 4 runs (108 to 110 atoms): 50 to 176 s each on 16 vCPUs (AMD EPYC, Intel Xeon).", "r²SCAN relaxation, 9 runs (108 to 110 atoms): 115 to 716 s each on 8 vCPUs (AMD EPYC, Intel Xeon).", "r²SCAN single point, with a search for lower electronic states, in the DFT code, 5 runs (108 to 110 atoms): 190 to 1,342 s each on 16 vCPUs (AMD EPYC, AMD EPYC 9755, Intel Xeon).", "PBEsol stresses of the perfect crystal, for its lattice, in the DFT code (1 atoms): 5 s on 16 vCPUs (AMD EPYC).", "PBEsol single point, with a search for lower electronic states, in the DFT code, 3 runs (108 to 110 atoms): 267 to 602 s each on 16 vCPUs (Intel Xeon).", "RPBE stresses of the perfect crystal, for its lattice, in the DFT code (1 atoms): 8 s on 16 vCPUs (AMD EPYC).", "RPBE single point, with a search for lower electronic states, in the DFT code, 3 runs (108 to 110 atoms): 133 to 644 s each on 16 vCPUs (AMD EPYC, Intel Xeon).", "r²SCAN relaxation, 7 runs (110 to 111 atoms): 125 to 332 s each on 16 vCPUs (AMD EPYC, Intel Xeon, Intel Xeon 6975P-C).", "r²SCAN single point, with a search for lower electronic states, in the DFT code, 9 runs (110 to 111 atoms): 40 to 62 s each on one H100.", "PBEsol single point, with a search for lower electronic states, in the DFT code, 4 runs (110 to 111 atoms): 26 to 34 s each on one H100.", "RPBE single point, with a search for lower electronic states, in the DFT code, 4 runs (110 to 111 atoms): 24 to 40 s each on one H100.", "r²SCAN relaxation, 9 runs (109 to 111 atoms): 12 to 20 s each on one H100."]}